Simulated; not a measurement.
{"formula": "Ca2Pt5Ag5", "space_group": "Pmmm", "property": "plasma frequency and Fermi velocity", "method": {"name": "r²SCAN", "program": "The DFT code and BoltzTraP2 26.3.1", "known_error": "In our tests on 28 metals, its plasma frequencies missed the measured ones by 13% in the median and were mostly too high, most of all in the magnets Fe and FeSn, at 1.7 and 2.6 times the measured."}, "notes": ["BoltzTraP2 interpolated the bands from 7350 irreducible k-points. The sums over the Fermi surface are at 300 K, without spin–orbit coupling. The plasma frequency is Drude's, unscreened. All electrons are taken to have one mean free path λ, which isn't calculated. Correlations that make electrons heavier are left out."], "values": {"plasma_frequency_eV": 4.48, "rms_fermi_velocity_1e5_m_per_s": 6.77, "resistivity_times_mean_free_path_1e-16_ohm_m2": 17.5, "lowest_plasma_frequency_eV": 4.12, "highest_plasma_frequency_eV": 4.72, "resistivity_times_mean_free_path_along_best_axis_1e-16_ohm_m2": 15.9, "resistivity_times_mean_free_path_along_worst_axis_1e-16_ohm_m2": 19.0}, "structure": {"cell": {"a": 4.531, "b": 5.427, "c": 9.386}, "sites": [["Ca", "1a", 0, 0, 0], ["Ca", "1g", 0, 0.5, 0.5], ["Pt", "1d", 0.5, 0, 0.5], ["Pt", "4v", 0.5, 0.2529, 0.256], ["Ag", "1f", 0.5, 0.5, 0], ["Ag", "2q", 0, 0, 0.3319], ["Ag", "2r", 0, 0.5, 0.1707]], "relaxed_in": "r²SCAN", "starting_structure": "a guess, made by putting other elements into a known structure and scaling its cell"}, "ground_state": {"method": "r²SCAN", "program": "dft", "energy_above_hull_meV_per_atom": 161, "magnetic_order": "none"}, "notes_on_the_results": {"notes": ["The plasma frequency is 4.72 eV along b, 4.58 along a and 4.12 along c, with a root mean square of 4.48. On their own k-mesh, these sums have 0.32 states per eV and atom at the Fermi level.", "The resistivity times λ is 15.9 × 10⁻¹⁶ Ω m² along b, 18.0 along a and 19.0 along c, with a harmonic mean of 17.5."]}, "run_times": {"this_property": ["r²SCAN single point with band energies, 23 runs (12 atoms, 180 k-points): from 11 s (bands at 69 k-points) to 83 s (bands at 817 k-points) on 16 vCPUs, summing to 14 min.", "BoltzTraP2, band interpolation and Boltzmann transport, 5 runs (12 atoms, 8 bands): from 6 s (69 irreducible k-points) to 45 s (2,700 irreducible k-points) on 4 vCPUs (AMD EPYC), summing to 81 s.", "BoltzTraP2, band interpolation and Boltzmann transport (12 atoms, 8 bands, 7,350 irreducible k-points): 3.6 min on 32 vCPUs (Intel Xeon).", "Together these used 5.7 vCPU-hours."]}}